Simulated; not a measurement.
{"title": "Diffusion of Cd through ordered TiTaN₂, as an interstitial", "series": ["Cd in conducting nitrides, between the sites", "Guests in ordered TiTaN₂, between the sites"], "method": "Plane-wave PAW DFT in our DFT code, in a neutral periodic cell of the ideal crystal, of fixed size, at 0 K, with no zero-point energy or spin–orbit coupling. The learned potential PET-OMat-S 1.0 proposed starting structures, and gives none of the values. r²SCAN relaxed them with quicker settings: a 2×2×2 k-mesh, a smearing of 0.2 eV, coarser grids, larger cores for a host's late metals, and plane waves that fade out around 390 eV. r²SCAN's energies are single points at those structures, on a 6×6×6 mesh (interpolated from a coarser one) with that cutoff at 510 eV and a search for lower electronic and magnetic states, and are extrapolated from a smearing of 0.1 eV to none. PBEsol, RPBE and optB86b-vdW gave single points on the coarse mesh, with spin only where r²SCAN has moments and with those structures stretched to each one's own lattice, and take r²SCAN's correction for the mesh. Tantalum has 13 valence electrons.", "search": "The potential found 28 forms and tried 141 paths between them. r²SCAN then made 25 relaxations, screened the saddles that could matter by single points, and made 15 climbing-image elastic bands, from bent starts. No saddle's vibrations were calculated. The search lets the guest push out a host atom that stays near, but adds no other defect to the ideal crystal. This is diffusion through the perfect lattice, while in a real film grain boundaries are often much faster.", "definitions": "The migration barrier is the highest saddle of the lowest path found on which the guest can travel without end, over the defect's lowest form. The highest saddle over the guest's own element is the solution energy plus the barrier. The guest comes from hexagonal close-packed Cd. A relaxation volume is by how much the defect would swell the crystal at a fixed shape (which the bulk modulus also assumes), and directions are on the conventional cell's three axes.", "known_errors": "Interstitials' barriers in compounds haven't been checked against measurements. In tests, a final mesh 1.6 times as dense moved 9 barriers by 0.01 eV on average (0.4% of their size, and 0.03 eV at most), and 21 vacancies' formation energies by 0.03 eV on average (1.4% of their size, and 0.13 eV at most). Cells of twice the size moved 14 barriers by 0.09 eV on average (3.0% of their size, and 0.39 eV at most), and 12 vacancies' formation energies by 0.07 eV on average (2.3% of their size, and 0.29 eV at most). VASP in our DFT code's place moved 7 barriers by 0.01 eV on average (0.3% of their size, and 0.02 eV at most), and 4 vacancies' formation energies by 0.01 eV on average (0.3% of their size, and 0.02 eV at most). The search can miss a lower path or form. Of 53 routes that a test searched again, twice as hard and with other potentials, 4 ended with a saddle or a resting form over 0.1 eV lower, and 2 with one that much higher, by up to 23% of the barrier. ", "host": {"name": "ordered TiTaN₂", "structure": "rock salt with its two metals in the γ-LiFeO₂ order, as a model of the random alloy", "space_group": "I4_1/amd (141)", "r²SCAN lattice constants, Å": [4.319, 4.319, 8.647], "r²SCAN bulk modulus, GPa": 322, "supercell": "128 sites, at least 12.22 Å from their images", "formation energy, eV per atom": {"r²SCAN": -1.5, "PBEsol": -1.53, "RPBE": -1.12, "optB86b-vdW": -1.53}, "r²SCAN mean Bader charges, e": {"Ti": 1.74, "Ta": 2.06, "N": -1.9}}, "values": {"migration barrier, eV": {"r²SCAN": 1.45, "PBEsol": 1.11, "RPBE": 1.27, "optB86b-vdW": 1.21}, "solution energy, eV": {"r²SCAN": 11.66, "PBEsol": 12.6, "RPBE": 11.67, "optB86b-vdW": 12.14}, "highest saddle over the guest's own element, eV": {"r²SCAN": 13.11, "PBEsol": 13.71, "RPBE": 12.94, "optB86b-vdW": 13.36}, "directions": "That barrier is for travel along [1 0 0] or any equivalent.", "migration barrier in all three dimensions, eV": {"r²SCAN": 1.92, "PBEsol": 1.4, "RPBE": 1.63, "optB86b-vdW": 1.55}, "with the guest never resting on a host atom's site": {"lowest such form over the lowest of all, eV": {"r²SCAN": 0.64, "PBEsol": 0.13, "RPBE": 0.3, "optB86b-vdW": 0.24}, "migration barrier from that form, eV": {"r²SCAN": 1.28, "PBEsol": 1.27, "RPBE": 1.32, "optB86b-vdW": 1.31}}, "agreement": "r²SCAN, PBEsol, RPBE and optB86b-vdW put the migration barrier from 1.11 to 1.45 eV, a spread of 23% of r²SCAN's value."}, "rates": {"about": "Each is log₁₀ of a rate in s⁻¹, as ν exp(−E/kT) with that functional's energy. ν is 3.3 THz, the frequency in a sine-shaped well of the limiting hop's r²SCAN height, length and mass. That leaves out the entropy and the number of equivalent hops, which can add two or more decades, and an error of 0.1 eV is 0.75 decades at 400 °C.", "one interstitial's passages over the highest saddle": {"100 °C": {"r²SCAN": -7.0, "PBEsol": -2.5, "RPBE": -4.6, "optB86b-vdW": -3.9}, "400 °C": {"r²SCAN": 1.7, "PBEsol": 4.2, "RPBE": 3.0, "optB86b-vdW": 3.4}, "800 °C": {"r²SCAN": 5.7, "PBEsol": 7.3, "RPBE": 6.6, "optB86b-vdW": 6.8}}}, "the lowest form, in r²SCAN": {"form": "The guest is on a site of Ta, 0.36 Å from its centre. Empty or shared site: Ti (3.4 Å from the guest). An atom of Ta (3.1 Å from the guest) stands on a site of Ti. An atom of Ti (2.5 Å from the guest) lies off the sites, 1.95 Å from an atom of N. An atom of Ti (4.3 Å from the guest) lies off the sites, 1.96 Å from an atom of N.", "guest's nearest atoms' distances, Å": {"N": [2.13, 2.14, 2.29, 2.34, 2.37, 2.38], "Ti": [2.54]}, "guest's Bader charge, e": 1.07, "guest's Bader volume, Å³": 11.5, "guest's moment, μB": 0.0, "relaxation volume, Å³": 29.0, "atoms around the guest (x y z from it, Å)": "N 2.11 0.30 0.03; N -0.31 -2.12 0.00; N -0.26 0.23 -2.26; N -0.28 0.24 2.31; N -2.36 -0.06 0.16; N 0.07 2.38 0.14; Ti -1.71 1.76 0.64; Ti 1.97 -2.02 0.01; Ti 1.94 0.30 -2.24; Ti -0.20 -1.99 2.24; Ta -0.30 -1.99 -2.25; Ta 1.94 0.29 2.30; Ta -2.44 0.42 -1.93; Ta -0.43 2.44 -1.96; Ti 2.03 2.49 -0.06; Ti -2.51 -2.06 0.00; N 1.86 -1.84 -2.06; N 1.88 -1.84 2.08; Ti -0.04 2.48 2.37; Ta -2.54 0.05 2.35"}, "the highest saddle, in r²SCAN": {"on a hop in which": "an atom of Ti moves 1.01 Å and the guest moves 0.86 Å", "guest's nearest atoms' distances, Å": {"N": [1.98, 2.0, 2.28], "Ti": [2.33, 2.42]}, "guest's Bader charge, e": 0.72, "guest's Bader volume, Å³": 12.0, "guest's moment, μB": 0.0, "relaxation volume, Å³": 29.2, "atoms around the guest (x y z from it, Å)": "N -1.09 -0.08 -1.66; N 1.70 -0.07 1.04; N -0.81 1.95 0.86; Ti -1.55 -0.55 1.64; Ti 1.74 -0.07 -1.68; N -0.85 -2.31 0.86; N 1.33 1.99 -1.30; Ta -0.90 2.22 -1.42; Ta 1.42 2.22 0.94; N 1.36 -2.13 -1.32; Ta -0.79 -2.37 -1.44; Ta 1.42 -2.37 0.90; N -3.21 -0.07 0.79; N -0.74 -0.03 3.26; Ti -3.10 -0.13 -1.33; Ta 1.46 -0.07 3.13"}, "path": {"about": "Energies here are r²SCAN's with the quicker settings, over form A, which is the lowest with the final ones. These hops can be repeated without end, and each round advances the guest by 2.16 Å along [1 0 0] on average.", "forms": {"A": {"energy, eV": 0.0, "form": "The guest is on a site of Ta, 0.36 Å from its centre. Empty or shared site: Ti (3.4 Å from the guest). An atom of Ta (3.1 Å from the guest) stands on a site of Ti. An atom of Ti (2.5 Å from the guest) lies off the sites, 1.95 Å from an atom of N. An atom of Ti (4.3 Å from the guest) lies off the sites, 1.96 Å from an atom of N."}, "B": {"energy, eV": -0.03, "form": "The guest is on a site of Ti, 0.17 Å from its centre. Empty or shared site: Ti (2.9 Å from the guest). An atom of Ti (3.1 Å from the guest) lies off the sites, 1.93 Å from an atom of N. An atom of Ti (3.1 Å from the guest) lies off the sites, 1.94 Å from an atom of N."}, "C": {"energy, eV": 0.15, "form": "The guest is on a site of Ti, 0.3 Å from its centre. Empty or shared site: Ti (3.4 Å from the guest). An atom of Ti (2.5 Å from the guest) lies off the sites, 1.97 Å from an atom of N. An atom of Ti (4.3 Å from the guest) lies off the sites, 1.94 Å from an atom of N."}, "D": {"energy, eV": 0.93, "form": "The guest lies off the sites, 0.84 Å from the nearest. Empty or shared site: Ti (0.8 Å from the guest). An atom of Ti (2.3 Å from the guest) lies off the sites, 1.92 Å from an atom of N."}, "E": {"energy, eV": 1.02, "form": "The guest lies off the sites, 1.51 Å from the nearest. Empty or shared sites: Ti (1.5 Å from the guest), Ti (1.5 Å from the guest). An atom of Ti (2.3 Å from the guest) lies off the sites, 1.91 Å from an atom of N. An atom of Ti (2.3 Å from the guest) lies off the sites, 1.91 Å from an atom of N."}}, "hops": [{"from": "B", "to": "C", "in which": "an atom of Ti moves 1.32 Å and an atom of Ti moves 1.29 Å", "top, eV": 0.91}, {"from": "C", "to": "D", "in which": "an atom of Ti moves 0.84 Å and an atom of Ti moves 0.68 Å", "top, eV": 1.12}, {"from": "D", "to": "E", "in which": "an atom of Ti moves 1.01 Å and the guest moves 0.86 Å", "top, eV": 1.32}, {"from": "E", "to": "D", "in which": "an atom of Ti moves 1.01 Å and the guest moves 0.86 Å", "top, eV": 1.32}, {"from": "D", "to": "C", "in which": "an atom of Ti moves 0.84 Å and an atom of Ti moves 0.68 Å", "top, eV": 1.12}, {"from": "C", "to": "B", "in which": "an atom of Ti moves 1.32 Å and an atom of Ti moves 1.29 Å", "top, eV": 0.91}, {"from": "B", "to": "B", "in which": "an atom of Ti moves 1.3 Å and an atom of Ti moves 1.15 Å", "top, eV": 0.62}]}, "run_times": ["r²SCAN relaxation of the perfect supercell, in our DFT code (128 atoms): 82 s on 16 vCPUs (AMD EPYC).", "r²SCAN single points at the full cutoff, on the fine mesh with a search for lower electronic states, and on the coarse mesh, in our DFT code (128 atoms): 733 s on 32 vCPUs (AMD EPYC).", "single points in PBEsol, RPBE, optB86b-vdW, in our DFT code (128 atoms): 118 s on 8 vCPUs (AMD EPYC).", "relaxations of a reference crystal or molecule in each functional, in our DFT code, 10 runs (1 to 8 atoms): 5 to 110 s each on 8 vCPUs (AMD EPYC).", "a search for forms and paths with the learned potential PET-OMat-S 1.0, which only proposes structures (129 atoms): 1,464 s on 8 vCPUs (Intel Xeon).", "a stretch of the search for the lowest path, which is many r²SCAN relaxations and elastic bands, in our DFT code (129 atoms): 603 s on one H100.", "r²SCAN single points at the full cutoff, on the fine mesh with a search for lower electronic states, and on the coarse mesh, in our DFT code, 6 runs (129 atoms): 45 to 68 s each on one H100.", "single points in PBEsol, RPBE, optB86b-vdW, in our DFT code (129 atoms): 45 s on one H100."]}